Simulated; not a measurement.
{"material": "I4mm Pb₂ZrTiO₆(110) [perovskite (100)] on Ibam SiSe₂(010)", "family": "junctions of semiconductors and insulators", "design": {"substrate": "SiSe2", "film": "Pb2ZrTiO6", "fit": 1}, "method": "One abrupt interface between two stoichiometric slabs in vacuum, at 0 K, with the film strained to the substrate. Indices are on the axes of each space group's standard setting. Each crystal was relaxed beforehand in r²SCAN+rVV10 in VASP. The learned potential PET-MAD ranked its faces and endings, and with D3 chose the arrangement, and but for magnetic metals and some other magnets set the film's thinning and inner displacements and each slab's far face, which DFT holds as they are. r²SCAN+rVV10 in our DFT code (PAW, 480 eV, dipole correction) relaxed up to 6 Å on each side of the interface, and the same atoms of each slab alone, for up to three pairs of endings. The values are those of the pair with the highest work of separation less the cost of its two cuts, which is the potential's less what the bare slabs gain in DFT. Band edges are those of the unstrained bulk crystals in HSE06, plus any spin–orbit shift, lined up by the atoms' potentials in each slab's middle, and followed to the interface along any field there. The spin–orbit shifts of Pb₂ZrTiO₆ are HSE06's own, on that build. They're how far the whole zone's edges move, against the mean potential, when the coupling is turned on. The spin–orbit shifts of SiSe₂ are from r²SCAN in VASP.", "check_against_measurements": {"summary": "The valence offsets were compared with published measurements on 103 pairs, whatever face was measured, and the conduction offsets on 40, many of them derived from measured gaps. They were 0.91 and 0.93 eV off (root mean square). Half of the valence offsets were within 0.38 eV, but 19 missed by over 1 eV, and the worst by 3.9 eV. Sorted afterwards, those with a face that is said to be made neutral by a partly filled plane, or with a warning of a field, did no better than predicting no change, and those with a gap of over 6 eV were about 1.2 eV off. The work and the dipole are unchecked. About a fifth of the library was added after this comparison: most of its magnets, ordered alloys and semimetals, every crystal of over 24 atoms, and those with Pr, Nd or a noble gas.", "properties": {"valence offset": {"bar": "missed, with a mean error in a change of 0.92 eV, against a bar of 0.35 and 1.76 for predicting no change", "least_change_taken_as_resolved": "0.95 eV"}, "conduction offset": {"bar": "missed, with a mean error in a change of 0.70 eV, against a bar of 0.35 and 1.42 for predicting no change", "least_change_taken_as_resolved": "0.95 eV"}}}, "known_limit": "Our DFT code often warns that a k-mesh, which is shifted off Γ, lacks the crystal's symmetry. For 107 bulk crystals with that warning, the HSE06 gaps were within 0.1 eV of VASP's. Its effect on the slabs is untested.", "warnings": ["Pb₂ZrTiO₆ is a small ordered cell, which stands for a crystal whose mixed atoms are usually disordered. Its gap and band edges may differ from a random one's by a few tenths of an eV.", "Nothing tests how far the two crystals would react in time, or whether this interface could be grown. Other faces, endings or oxygen contents can give very different values."], "caution": "Some of these results are doubtful; see the notes after them.", "substrate": {"formula": "SiSe2", "space_group": "Ibam", "lattice_lengths_A": [6.008, 9.642, 5.851], "face": "(010)", "cells_in_the_ending": 1, "outer_planes_before_relaxing": "Se₂, Si₂ at 1.2 Å, Se₂ at 2.4 Å", "on_the_relaxed_bare_face": "each element's outermost atom lies at a depth of 0.0 Å for Se and 1.2 Å for Si", "hse06_gap_eV": 2.65, "r2scan_rvv10_gap_without_spin_orbit_coupling_eV": 2.04, "spin_orbit_coupling_included": true, "bare_ionisation_energy_eV": 6.21, "bare_electron_affinity_eV": 3.56}, "film": {"formula": "Pb2ZrTiO6", "space_group": "I4mm", "lattice_lengths_A": [5.683, 5.683, 8.287], "face": "(110)", "cells_in_the_ending": 1, "outer_planes_before_relaxing": "ZrTiO₄, Pb₂O₂ at 2.0 Å", "on_the_relaxed_bare_face": "each element's outermost atom lies at a depth of 0.0 Å for O, 0.1 Å for Zr, 0.2 Å for Ti and 1.5 Å for Pb", "note": "The lattice lengths are the unstrained crystal's, and the bare levels the strained film's.", "hse06_gap_eV": 3.11, "r2scan_rvv10_gap_without_spin_orbit_coupling_eV": 2.58, "spin_orbit_coupling_included": true, "bare_ionisation_energy_eV": 5.84, "bare_electron_affinity_eV": 2.73}, "fit": "1 cell of Pb₂ZrTiO₆(110) on 1 of SiSe₂(010), with [1-1-1] along [001], in 35.1 Å² and 74 atoms; the film is strained by +4.8% and +0.7% in the plane and −1.6% along its normal", "values": {"valence_offset_eV": 1.24, "conduction_offset_eV": 1.7, "work_of_separation_J_per_m2": 0.39, "shortest_distance_across_A": 2.95, "interface_dipole_eV": 0.87, "alignment": "staggered (type II), with the lower conduction edge in SiSe₂ and the higher valence edge in Pb₂ZrTiO₆"}, "standard_errors": {}, "definitions": {"valence_offset_eV": "The film's valence edge less the substrate's.", "conduction_offset_eV": "The film's conduction edge less the substrate's.", "work_of_separation_J_per_m2": "The energy to part the interface into two relaxed slabs, with the film still strained.", "shortest_distance_across_A": "The shortest distance between an atom of the substrate and one of the film.", "interface_dipole_eV": "How far joining raises the film's levels against the substrate's, from where a common vacuum level puts them."}, "search": ["the learned potential PET-MAD, with D3's dispersion, relaxed 32 placings of 2 pairs of endings, and has a work of separation of 0.50 J/m² for this one", "SiSe₂ ends, before relaxing and in one cell of its face, in Se₂, Si₂ at 1.2 Å, Se₂ at 2.4 Å", "Pb₂ZrTiO₆ ends, before relaxing and in one cell of its face, in ZrTiO₄, Pb₂O₂ at 2.0 Å", "Pb₂ZrTiO₆'s indices are on its ordered cell's axes, and its (110) is the (100) face of its parent perovskite"], "other_endings": ["in the same DFT with Pb₂ZrTiO₆ ending in Pb₂O₂, ZrTiO₄ at 2.1 Å, which ranks 0.14 J/m² behind: valence offset +0.56 eV, conduction offset +1.02 eV, dipole +0.01 eV and work of separation 0.25 J/m², with a bare ionisation energy of 5.66 eV for Pb₂ZrTiO₆ and O–Se nearest across (its joined cell's furthest atom, of Pb, moved 0.39 Å; less sure, for a slab that may have changed form)"], "bonding": "shortest distance across 2.95 Å (Ti–Se, the film's atom first); contacts within 1.17 times their covalent radii and 0.7 Å of both atoms' shortest: Ti–Se 2.8 per nm² at 2.95 Å, Zr–Se 2.8 per nm² at 3.04 Å", "structure": {"cell_A": [[5.851, 0.0, 0.0], [0.0, 6.008, 0.0], [0.0, 0.0, 51.2]], "symbols": "Se Se Si Si Se Se Se Se Si Si Se Se Se Se Si Si Se Se Se Se Si Si Se Se O Pb Pb O Zr Ti O O O O O Pb Pb O Zr Ti O O O O O Pb Pb O Zr Ti O O O O O Pb Pb O Zr Ti O O O O O Pb Pb O Zr Ti O O O O", "substrate_atoms": 24, "positions_from_the_learned_potential_A": [[5.85, 4.27, 6.88], [2.92, 1.77, 6.87], [4.39, 3.01, 8.1], [1.46, 3.01, 8.09], [5.85, 1.74, 9.3], [2.92, 4.28, 9.3], [2.93, 1.28, 11.76], [0.0, 4.73, 11.76], [1.46, 0.0, 12.96], [4.39, 0.0, 12.96], [2.93, 4.73, 14.15], [0.0, 1.28, 14.15], [0.0, 4.29, 16.58], [2.93, 1.72, 16.58], [4.39, 3.0, 17.78], [1.46, 3.0, 17.78], [0.0, 1.72, 18.97], [2.93, 4.29, 18.97], [2.96, 1.27, 21.33], [0.04, 4.74, 21.39], [1.5, 0.04, 22.56], [4.41, 0.01, 22.55], [2.96, 4.73, 23.76], [0.02, 1.44, 23.62], [5.72, 2.08, 44.33], [3.47, 2.09, 44.24], [0.61, 4.45, 44.2], [2.92, 4.38, 44.23], [0.24, 1.57, 42.4], [3.21, 4.76, 42.4], [1.3, 3.36, 42.31], [4.52, 0.05, 42.42], [4.2, 3.07, 42.27], [1.62, 0.12, 42.48], [2.83, 4.66, 40.46], [0.48, 4.53, 40.44], [3.41, 1.84, 40.26], [5.8, 1.77, 40.32], [3.17, 4.78, 38.42], [0.33, 1.74, 38.42], [4.38, 0.35, 38.42], [1.45, 3.19, 38.41], [1.46, 0.24, 38.42], [4.38, 3.14, 38.42], [5.79, 1.7, 36.51], [3.42, 1.81, 36.56], [0.49, 4.82, 36.32], [2.86, 4.71, 36.37], [0.24, 1.77, 34.47], [3.26, 4.74, 34.47], [1.45, 3.36, 34.47], [4.38, 0.18, 34.46], [4.38, 3.25, 34.47], [1.45, 0.13, 34.46], [2.87, 4.7, 32.56], [0.5, 4.81, 32.61], [3.42, 1.81, 32.37], [5.79, 1.71, 32.42], [3.17, 4.75, 30.53], [0.35, 1.75, 30.53], [4.38, 0.35, 30.48], [1.51, 3.15, 30.58], [1.48, 0.28, 30.56], [4.4, 3.14, 30.55], [0.0, 1.79, 28.58], [3.41, 1.74, 28.6], [0.38, 4.74, 28.12], [2.92, 4.67, 28.49], [0.29, 1.74, 26.62], [3.25, 4.74, 26.71], [1.53, 3.3, 26.54], [4.44, 0.15, 26.69], [4.44, 3.34, 26.57], [1.56, 0.19, 26.64]], "relaxed_positions_A": [[5.85, 4.27, 6.88], [2.92, 1.77, 6.87], [4.39, 3.01, 8.1], [1.46, 3.01, 8.09], [5.85, 1.74, 9.3], [2.92, 4.28, 9.3], [2.93, 1.28, 11.76], [0.0, 4.73, 11.76], [1.46, 0.0, 12.96], [4.39, 0.0, 12.96], [2.93, 4.73, 14.15], [0.0, 1.28, 14.15], [0.0, 4.29, 16.58], [2.93, 1.72, 16.58], [4.39, 3.0, 17.78], [1.46, 3.0, 17.78], [0.0, 1.72, 18.97], [2.93, 4.29, 18.97], [2.95, 1.28, 21.35], [0.03, 4.74, 21.42], [1.49, 0.04, 22.59], [4.4, 0.02, 22.58], [2.94, 4.72, 23.76], [0.01, 1.45, 23.61], [5.73, 2.08, 44.34], [3.47, 2.08, 44.25], [0.62, 4.44, 44.21], [2.93, 4.38, 44.23], [0.25, 1.57, 42.4], [3.22, 4.76, 42.4], [1.31, 3.35, 42.32], [4.52, 0.05, 42.43], [4.21, 3.07, 42.27], [1.63, 0.12, 42.48], [2.84, 4.66, 40.46], [0.48, 4.53, 40.44], [3.42, 1.84, 40.26], [5.81, 1.77, 40.32], [3.18, 4.78, 38.42], [0.34, 1.73, 38.42], [4.39, 0.35, 38.42], [1.46, 3.19, 38.42], [1.47, 0.24, 38.42], [4.38, 3.13, 38.42], [5.8, 1.7, 36.52], [3.43, 1.81, 36.56], [0.5, 4.82, 36.32], [2.87, 4.71, 36.37], [0.25, 1.77, 34.47], [3.27, 4.74, 34.47], [1.46, 3.36, 34.47], [4.39, 0.18, 34.46], [4.39, 3.25, 34.47], [1.46, 0.13, 34.46], [2.88, 4.7, 32.56], [0.51, 4.81, 32.61], [3.43, 1.81, 32.37], [5.8, 1.71, 32.42], [3.17, 4.76, 30.54], [0.35, 1.74, 30.54], [4.39, 0.35, 30.48], [1.51, 3.15, 30.56], [1.49, 0.28, 30.55], [4.4, 3.14, 30.53], [0.0, 1.78, 28.58], [3.41, 1.76, 28.66], [0.39, 4.72, 28.1], [2.92, 4.68, 28.48], [0.28, 1.73, 26.63], [3.25, 4.75, 26.7], [1.52, 3.3, 26.5], [4.44, 0.15, 26.64], [4.43, 3.33, 26.55], [1.55, 0.17, 26.59]], "largest_force_eV_per_A": 0.064}, "notes_on_the_results": {"warnings": ["In the slab of Pb₂ZrTiO₆, the elements' potentials have shifted from the bulk's by amounts that differ by 0.38 eV, and their mean places its edges.", "In the joined cell, through much of the slab of Pb₂ZrTiO₆, some distances between neighbours have changed by about 0.4 Å beyond any strain, so it may no longer have the structure that is named.", "The comparison with measurements had no search of the whole zone, and took every spin–orbit shift from r²SCAN, so it doesn't test how the edges of Pb₂ZrTiO₆ are found here."]}, "run_times": ["structure search with the learned potential PET-MAD and D3 (74 atoms): 244 s on 16 vCPUs (AMD EPYC).", "r²SCAN+rVV10 potentials and edges of a bulk crystal in our DFT code, 2 runs (6 to 10 atoms): 6 to 7 s each on 16 vCPUs (AMD EPYC).", "HSE06 band edges of a bulk crystal in our DFT code, 2 runs (6 to 10 atoms): 11 to 39 s each on 16 vCPUs (AMD EPYC, Intel Xeon).", "r²SCAN+rVV10 relaxation of a slab in our DFT code, 5 runs (24 to 74 atoms): 24 to 246 s each on 16 vCPUs (AMD EPYC).", "r²SCAN+rVV10 single point of a slab in our DFT code, 5 runs (24 to 74 atoms): 20 to 101 s each on 16 vCPUs (AMD EPYC, Intel Xeon).", "HSE06 band edges of SiSe₂, at listed points and over the zone, in our DFT code (6 atoms): 18 s on 16 vCPUs (Intel Xeon).", "HSE06 band edges of Pb₂ZrTiO₆, at listed points and over the zone, in our DFT code (10 atoms): 21 s on 16 vCPUs (AMD EPYC).", "HSE06 band edges of Pb₂ZrTiO₆ over the zone, without and with spin–orbit coupling, each started from r²SCAN, in our DFT code (10 atoms): 351 s on 16 vCPUs (Intel Xeon)."]}